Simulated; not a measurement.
{"series": "A film of a wurtzite-type crystal (0001), 8 cation planes thick, at the polar bulk's lattice, between Mo(110) electrodes, polarised upwards, with one N moved from the film's outermost layer into the electrode at the top face", "what_changes": "the film", "about": "These values are gathered from the members' own records, and the series may have further members that aren't given here. A pair of members is compared in the methods that have both. The methods disagree on it if two put it in opposite orders, each by more than any stated margin, and it's otherwise too close to tell if one is within that margin. Signs are counted likewise. A percentage is null where the mean size is within the margin. Agreement between methods doesn't show that they're right.", "quantities": [{"quantity": "the energy to make the defect, in eV", "methods_and_checks": ["Each is a shorted, periodic stack at 0 K, relaxed in r²SCAN+rVV10 in VASP from one domain, with interfaces that the learned potential PET-MAD proposed. The other methods are single points on that structure. The electrodes are strained onto the film, by amounts and in cells that can differ between members. An alloy is one ordered arrangement. A stack with an electrode of pure Fe, Co or Ni has collinear spin, and any other has no spin, even if it's magnetic. A defect can trade electrons with the electrodes, and a charged one is then a sheet of charge, which can cost more than a dilute one would. These energies have no measured values to be checked against. Faces of nearly the same energy can have very different barriers, and the search can miss a lower one. Between HfO₂, Hf₀.₅Zr₀.₅O₂ and ZrO₂ on one electrode, beyond the usual shift between those films, 30% of the barriers differed by over 0.25 eV (14% of their mean), and the worst by 2.5 eV, which can reverse the change on switching. So such a difference may come from the face that was found, and not from the film or electrode."], "members": [{"member": "AlN", "note": "There is one in 42 Å², and the emptied site is 16.9 Å above the bottom cation plane and the atom is 21.0 Å above the bottom cation plane. Its cell has 42 Å², with an electrode strained by up to 1%. It has doubts on a distorted electrode.", "r²SCAN+rVV10": 2.96, "PBEsol": 2.42, "LDA": 2.44, "RPBE": 2.6}, {"member": "Al₀.₆₇Sc₀.₃₃N", "note": "There is one in 83 Å², and the emptied site is 16.9 Å above the bottom cation plane and the atom is 20.9 Å above the bottom cation plane. Its cell has 83 Å², with an electrode strained by up to 4%.", "r²SCAN+rVV10": 2.12, "PBEsol": 1.52, "LDA": 1.49, "RPBE": 1.87}], "agreement": {"margin": 0.05, "all methods": {"on_each_member's_sign": {"agree": 2, "disagree": 0}, "on_each_pair's_order": {"agree": 1, "disagree": 0}}, "PBEsol against r²SCAN+rVV10": {"on_each_member's_sign": {"agree": 2, "disagree": 0}, "on_each_pair's_order": {"agree": 1, "disagree": 0}, "mean_difference": -0.57, "mean_absolute_difference_as_percent_of_the_mean_size": 22.4, "mean_absolute_difference_in_changes_between_members_as_percent_of_their_mean_size": 7.1}, "LDA against r²SCAN+rVV10": {"on_each_member's_sign": {"agree": 2, "disagree": 0}, "on_each_pair's_order": {"agree": 1, "disagree": 0}, "mean_difference": -0.575, "mean_absolute_difference_as_percent_of_the_mean_size": 22.6, "mean_absolute_difference_in_changes_between_members_as_percent_of_their_mean_size": 13.1}, "RPBE against r²SCAN+rVV10": {"on_each_member's_sign": {"agree": 2, "disagree": 0}, "on_each_pair's_order": {"agree": 1, "disagree": 0}, "mean_difference": -0.305, "mean_absolute_difference_as_percent_of_the_mean_size": 12.0, "mean_absolute_difference_in_changes_between_members_as_percent_of_their_mean_size": 13.1}}}]}